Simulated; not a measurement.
{"formula": "Ra2RuF8", "space_group": "C2/m", "property": "effective masses", "method": {"name": "r²SCAN without spin–orbit coupling or phonons, as the bare bands' conductivity masses, averaged over each edge's carriers at 300 K", "program": "The DFT code and BoltzTraP2 26.3.1"}, "notes": ["A carrier's mass is the harmonic mean over directions.", "The distance to the next band is the least at one k-point, among the states within 0.1 eV of the edge.", "The masses are averaged over magnetic domains.", "Spin–orbit coupling on its heavy atoms can change the masses markedly.", "The moments are held in their order, which a real crystal may have lost at 300 K. Another order, even of nearly the same energy, can halve or double a heavy mass.", "Values are capped at 50 mₑ. A heavier mass is only rough, and the interpolation's noise can make it far too light.", "The remaining notes are on the crystal's structure and ground state.", "Nearly all the compounds of Ra from which the hull is built are copies of like elements' compounds, so a missing competing phase is likelier than usual.", "The magnetic orders were compared without spin–orbit coupling, which is strong on Ru, and can change which is lowest.", "r²SCAN can choose the wrong magnetic order, or give one to a crystal that really has none."], "caution": "Some of these results are doubtful; see the notes after them.", "values": {"electron_mass_mₑ": "over 50", "electron_masses_by_direction_mₑ": {"at 7° from a": "over 50", "along b": "over 50", "at 7° from the normal to the ab plane": "over 50"}, "electron_density_of_states_mass_mₑ": 36, "effective_density_of_conduction_states_at_300_K_per_cm3": 5.5e+21, "distance_to_the_next_conduction_band_of_its_spin_eV": 0.01, "hole_mass_mₑ": "over 50", "hole_masses_by_direction_mₑ": {"at 24° from [101]": "over 50", "along b": "over 50", "at 18° from [10−1]": "over 50"}, "hole_density_of_states_mass_mₑ": 22, "effective_density_of_valence_states_at_300_K_per_cm3": 2.6e+21, "distance_to_the_next_valence_band_of_its_spin_eV": 0.72}, "structure": {"cell": {"a": 10.957, "b": 8.15, "c": 5.064, "beta": 109.93}, "sites": [["Ra", "4i", 0.3338, 0, 0.6398], ["Ru", "2a", 0, 0, 0], ["F", "4i", 0.1039, 0, 0.7739], ["F", "4i", 0.4103, 0, 0.1948], ["F", "8j", 0.1154, 0.1665, 0.2384]], "relaxed_in": "r²SCAN", "starting_structure": "a guess, made by putting other elements into another crystal's structure, with its cell estimated from like compounds, by learned potentials and a fit to DFT's volumes"}, "ground_state": {"method": "r²SCAN", "program": "dft", "energy_above_hull_meV_per_atom": 47, "magnetic_order": "antiferromagnetic", "kind_of_order_is_decided_in_this_method": false}, "notes_on_the_results": {"notes": ["Electrons: 250 mₑ at 7° from a, 420 along b and 1400 at 7° from the normal to the ab plane, with a harmonic mean of 430. Their density-of-states mass, with all bands and valleys, is 36.3 mₑ. At the edge's own wavevector, the next band of its spin lies 0.01 eV higher. Among the states within 0.1 eV of the edge, that vertical distance is no smaller.", "Holes: 51 mₑ at 24° from [101], 110 along b and 8200 at 18° from [10−1], with a harmonic mean of 110. Their density-of-states mass, with all bands and valleys, is 22.3 mₑ. At the edge's own wavevector, the next band of its spin lies 0.72 eV lower. Among the states within 0.1 eV of the edge, that vertical distance is no smaller.", "The gap of these bands, 0.95 eV, is well under HSE06's, 2.82, so their edges may be other states than the real ones, or have other shapes.", "The magnetic cell is twice as large as the crystal's primitive cell. That folds the bands, so the next band can be the same one, brought from another wavevector.", "The remaining notes are on the crystal's structure and ground state.", "The magnetic order is undecided, since the lowest states are too close to rank with confidence.", "The gap depends on the order: in r²SCAN and on the same k-points, another state, with a net moment of 2.0 μB per formula unit, has a gap that is 0.06 eV narrower.", "Without a U, the gap in r²SCAN of a compound with moments on an open d shell can be several times too narrow."], "on_the_method": {"known_error": "We have no test on magnets or on bands as narrow as its electrons' and holes', whose masses depend strongly on the functional, and whose real carriers often hop as small polarons."}}, "run_times": {"this_property": ["r²SCAN single point with band energies, 4 runs (22 atoms, 112 k-points, spin-polarised): from 80 s (bands at 61 k-points) to 4.7 min (bands at 320 k-points) on 16 vCPUs (Intel Xeon), summing to 12 min.", "BoltzTraP2, band interpolation and Boltzmann transport (22 atoms, 6 bands, 61 irreducible k-points): 3 s on 4 vCPUs (AMD EPYC).", "Together these used 3.2 vCPU-hours."]}}